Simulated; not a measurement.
{"material": "Pbcn FeAl₃Si₂(110) on P4mm PbTiO₃(100)", "family": "metals on semiconductors and insulators", "design": {"substrate": "PbTiO3", "film": "FeAl3Si2", "fit": 1}, "method": "One abrupt interface between two stoichiometric slabs in vacuum, at 0 K, with the film strained to the substrate. Indices are on the axes of each space group's standard setting. Each crystal was relaxed beforehand in r²SCAN+rVV10 in VASP. The learned potential PET-MAD ranked its faces and endings, and with D3 chose the arrangement, and but for magnetic metals and some other magnets set the film's thinning and inner displacements and each slab's far face, which DFT holds as they are. r²SCAN+rVV10 in our DFT code (PAW, 480 eV, dipole correction) relaxed up to 6 Å on each side of the interface, and the same atoms of each slab alone, for up to three pairs of endings. The values are those of the pair with the highest work of separation less the cost of its two cuts, which is the potential's. Band edges are those of the unstrained bulk crystals in HSE06, plus any spin–orbit shift from r²SCAN in VASP, lined up by the atoms' potentials in each slab's middle, and followed to the interface along any field there.", "check_against_measurements": {"summary": "The barriers were compared with published measurements on 249 pairs, whatever face was measured and with a pair's two barriers related by its measured gap, and were 0.45 eV off for electrons and 0.53 for holes (root mean square), with the largest misses on wide gaps. Their differences between two substrates under one metal beat predicting none, though for electrons only narrowly without the gaps of over 5 eV, but those between two metals on one substrate didn't: they were 0.44 eV off against 0.38, though 70% of those measured at 0.2 eV or more had the right sign. The works were compared with those of 62 pairs, mostly from liquid drops on ceramics or glass and then raised by 28% (the median by which the solid metals' calculated surface energies exceed their liquids' measured surface tensions), and were 0.76 J/m² too high on average, most of all on nitrides, SiC and diamond, and their differences were worse than predicting none (1.04 against 0.54 J/m²). The dipole is unchecked. Where two metals' barriers were calculated to differ by 0.65 eV or more, the measured difference was typically a third of that, so a ranking of metals is the calculation's, and may not hold in real contacts. The 25 electron barriers that were calculated at 0.6 eV or less, with 1.5 eV or more for holes, were 0.5 eV too low on average. About a fifth of the library was added after this comparison: most of its magnets, ordered alloys and semimetals, every crystal of over 24 atoms, and those with Pr, Nd or a noble gas. Eleven electron barriers with those metals, seven of them Cr's, were then 0.77 eV off, or 0.43 without Cr on BN, which was 2.2 eV too low. Three more were stopped unfinished.", "properties": {"electron barrier": {"bar": "missed, with an error in a change of substrate of 0.63 eV, against a bar of 0.40 and 1.31 for predicting no change", "least_change_taken_as_resolved": "0.65 eV"}, "hole barrier": {"bar": "missed, with an error in a change of substrate of 0.80 eV, against a bar of 0.40 and 1.71 for predicting no change", "least_change_taken_as_resolved": "0.8 eV"}}, "failed": {"a barrier's change between two metals on one substrate": "an error of 0.44 eV, against a bar of 0.40 and 0.38 for predicting no change", "work of separation": "an error in a change of 1.04 J/m², against a bar of 0.45 and 0.54 for predicting no change"}}, "known_limit": "Against measurements of liquid metals on crystals with a gap, this method's works of separation did worse than predicting no change. They are those of ideal, clean faces, and can be many times the measured ones, above all on diamond, SiC and nitrides. Where a line on other endings gives only their values, their warnings weren't printed. Such an ending may have a field, charge in its bands, next to no gap or rearranged atoms, as about half of those in a test of junctions did.", "warnings": ["Nothing tests whether the two crystals would react, or whether this interface could be grown. Other faces, endings or oxygen contents can give very different values."], "caution": "Some of these results are doubtful; see the notes after them.", "substrate": {"formula": "PbTiO3", "space_group": "P4mm", "lattice_lengths_A": [3.895, 3.895, 4.133], "face": "(100)", "cells_in_the_ending": 1, "outer_planes_before_relaxing": "TiO₂, PbO at 1.9 Å", "hse06_gap_eV": 2.86, "r2scan_rvv10_gap_without_spin_orbit_coupling_eV": 2.0, "spin_orbit_coupling_included": true, "bare_ionisation_energy_eV": 6.14, "bare_electron_affinity_eV": 3.28}, "film": {"formula": "FeAl3Si2", "space_group": "Pbcn", "lattice_lengths_A": [6.012, 6.014, 9.382], "face": "(110)", "cells_in_the_ending": 1, "outer_planes_before_relaxing": "Al₂Si₂, Fe₄Al₄ at 1.0 Å, Al₂Si₂ at 1.8 Å", "note": "The lattice lengths are the unstrained crystal's, and the bare levels the strained film's.", "bare_work_function_eV": 4.51}, "fit": "1 cell of FeAl₃Si₂(110) on 5 of PbTiO₃(100), with [1-10] along [02-1], in 80.5 Å² and 197 atoms; the film is strained by +4.5% and −3.4% in the plane and −0.2% along its normal", "values": {"electron_barrier_eV": 0.31, "hole_barrier_eV": 2.55, "work_of_separation_J_per_m2": 1.72, "shortest_distance_across_A": 1.76, "interface_dipole_eV": 0.93}, "standard_errors": {"electron_barrier_eV": 0.2, "hole_barrier_eV": 0.2, "interface_dipole_eV": 0.2}, "definitions": {"electron_barrier_eV": "The substrate's conduction edge less the Fermi level.", "hole_barrier_eV": "The Fermi level less the substrate's valence edge.", "work_of_separation_J_per_m2": "The energy to part the interface into two relaxed slabs, with the film still strained.", "shortest_distance_across_A": "The shortest distance between an atom of the substrate and one of the film.", "interface_dipole_eV": "How far joining raises the film's levels against the substrate's, from where a common vacuum level puts them.", "standard_errors": "Rough allowances for tied endings, a field in a slab, charge in r²SCAN's bands or a semimetal's gap on the k-mesh. They aren't statistical, and leave out the method's own error."}, "search": ["the learned potential PET-MAD, with D3's dispersion, relaxed 64 placings of 4 pairs of endings, and has a work of separation of 1.93 J/m² for this one", "PbTiO₃ ends, before relaxing and in one cell of its face, in TiO₂, PbO at 1.9 Å", "FeAl₃Si₂ ends, before relaxing and in one cell of its face, in Al₂Si₂, Fe₄Al₄ at 1.0 Å, Al₂Si₂ at 1.8 Å"], "other_endings": ["in the same DFT with PbTiO₃ ending in PbO, TiO₂ at 1.9 Å, which ranks 0.49 J/m² behind: electron barrier 0.85 eV, hole barrier 2.01 eV, dipole +1.39 eV and work of separation 1.24 J/m² (its joined cell's furthest atom, of Al, moved 1.13 Å)", "in the same DFT with FeAl₃Si₂ ending in Al₄Si₄, Al₂Si₂ at 1.3 Å, Fe₄Al₄ at 2.2 Å, Al₂Si₂ at 3.0 Å, which ranks 0.61 J/m² behind: electron barrier 0.30 eV, hole barrier 2.55 eV, dipole +0.99 eV and work of separation 1.11 J/m² (its joined cell's furthest atom, of O, moved 0.65 Å; less sure, for charge in r²SCAN's own bands)"], "bonding": "shortest distance across 1.76 Å (Si–O, the film's atom first); contacts within 1.17 times their covalent radii and 0.7 Å of both atoms' shortest: Si–O 2.5 per nm² at 1.76–1.83 Å, Al–O 6.2 per nm² at 1.81–1.93 Å, Fe–O 1.2 per nm² at 2.09 Å, Fe–Ti 2.5 per nm² at 2.44–3.14 Å, Al–Ti 1.2 per nm² at 2.78 Å", "structure": {"cell_A": [[-7.791, 4.133, 0.0], [-3.895, -8.266, 0.0], [0.0, 0.0, 44.8]], "symbols": "Pb O Ti O O Pb O Ti O O Pb O Ti O O Pb O Ti O O Pb O Ti O O Pb O Ti O O Pb O Ti O O Pb O Ti O O Pb O Ti O O Pb O Ti O O Pb O Ti O O Pb O Ti O O Pb O Ti O O Pb O Ti O O Pb O Ti O O Pb O Ti O O Pb O Ti O O Pb O Ti O O Pb O Ti O O Pb O Ti O O Pb O Ti O O Pb O Ti O O Pb O Ti O O Pb O Ti O O Pb O Ti O O Si Si Al Al Al Al Si Si Al Al Si Si Fe Fe Al Al Al Al Fe Fe Si Si Al Al Si Si Al Al Al Al Si Si Al Al Si Si Fe Fe Al Al Al Al Fe Fe Si Si Al Al Si Si Al Al Al Al Si Si Al Al Si Si Fe Fe Al Al Al Al Fe Fe Si Si Al Al", "substrate_atoms": 125, "positions_from_the_learned_potential_A": [[-7.78, -4.31, 7.07], [-5.85, -1.55, 7.06], [-5.84, -1.92, 8.91], [-5.85, -3.69, 8.92], [-7.79, -1.55, 8.94], [-7.78, -4.15, 10.94], [-5.85, -1.57, 10.91], [-5.84, -1.9, 12.85], [-5.84, -3.69, 12.85], [-7.79, -1.59, 12.85], [-7.79, -4.12, 14.79], [-5.84, -1.59, 14.79], [-5.84, -1.9, 16.74], [-5.84, -3.69, 16.74], [-7.79, -1.59, 16.74], [-7.79, -4.12, 18.69], [-5.84, -1.59, 18.69], [-5.87, -1.92, 20.62], [-5.83, -3.73, 20.62], [-7.79, -1.59, 20.72], [-7.94, -4.0, 22.58], [-5.69, -1.85, 22.55], [-6.03, -1.72, 24.43], [-5.76, -3.76, 24.57], [-7.84, -1.57, 24.38], [-7.78, -0.17, 7.07], [-5.85, 2.58, 7.06], [-5.84, 2.21, 8.91], [-5.85, 0.44, 8.92], [-7.79, 2.58, 8.94], [-7.78, -0.01, 10.94], [-5.85, 2.56, 10.91], [-5.84, 2.23, 12.85], [-5.84, 0.44, 12.85], [-7.79, 2.54, 12.85], [-7.79, 0.02, 14.79], [-5.84, 2.54, 14.79], [-5.84, 2.23, 16.74], [-5.84, 0.44, 16.74], [-7.79, 2.54, 16.74], [-7.79, 0.02, 18.69], [-5.84, 2.54, 18.69], [-5.83, 2.23, 20.6], [-5.85, 0.44, 20.71], [-7.77, 2.54, 20.65], [-7.9, 0.15, 22.45], [-5.83, 2.63, 22.57], [-5.77, 1.94, 24.34], [-5.86, 0.23, 24.03], [-7.69, 2.26, 24.63], [-3.89, -4.31, 7.07], [-1.95, -1.55, 7.06], [-1.94, -1.92, 8.91], [-1.95, -3.69, 8.92], [-3.9, -1.55, 8.94], [-3.89, -4.15, 10.94], [-1.95, -1.57, 10.91], [-1.95, -1.9, 12.85], [-1.95, -3.69, 12.85], [-3.9, -1.59, 12.85], [-3.9, -4.12, 14.79], [-1.95, -1.59, 14.79], [-1.95, -1.9, 16.74], [-1.95, -3.69, 16.74], [-3.9, -1.59, 16.74], [-3.9, -4.12, 18.69], [-1.95, -1.59, 18.69], [-1.94, -1.88, 20.63], [-1.94, -3.68, 20.63], [-3.88, -1.59, 20.63], [-4.03, -3.85, 22.58], [-1.92, -1.57, 22.61], [-1.9, -1.77, 24.79], [-2.12, -3.7, 24.71], [-3.88, -1.41, 24.64], [-3.89, -0.17, 7.07], [-5.85, -5.68, 7.06], [-5.84, -6.05, 8.91], [-1.95, 0.44, 8.92], [-7.79, -5.69, 8.94], [-3.89, -0.01, 10.94], [-5.85, -5.71, 10.91], [-5.84, -6.04, 12.85], [-1.95, 0.44, 12.85], [-7.79, -5.72, 12.85], [-3.9, 0.02, 14.79], [-5.84, -5.72, 14.79], [-5.84, -6.04, 16.74], [-1.95, 0.44, 16.74], [-7.79, -5.72, 16.74], [-3.9, 0.02, 18.69], [-5.84, -5.72, 18.69], [-5.84, -6.0, 20.59], [-1.93, 0.47, 20.64], [-7.78, -5.71, 20.68], [-3.79, -0.01, 22.5], [-5.78, -5.79, 22.66], [-5.78, -5.92, 24.49], [-1.65, 0.44, 24.74], [-7.79, -5.96, 24.71], [-7.78, 3.96, 7.07], [-9.74, -1.55, 7.06], [-9.73, -1.92, 8.91], [-9.74, -3.69, 8.92], [-3.9, -5.69, 8.94], [-7.78, 4.12, 10.94], [-9.74, -1.57, 10.91], [-9.74, -1.9, 12.85], [-9.74, -3.69, 12.85], [-3.9, -5.72, 12.85], [-3.9, -8.25, 14.79], [-9.74, -1.59, 14.79], [-9.74, -1.9, 16.74], [-9.74, -3.69, 16.74], [-3.9, -5.72, 16.74], [-3.9, -8.25, 18.69], [-9.74, -1.59, 18.69], [-9.8, -1.86, 20.61], [-9.72, -3.64, 20.7], [-3.91, -5.72, 20.62], [-3.92, -8.21, 22.59], [-9.88, -1.52, 22.6], [-9.81, -1.65, 24.44], [-9.78, -3.54, 24.51], [-3.9, -5.73, 24.84], [-5.44, -0.68, 37.74], [-0.75, -1.22, 37.71], [-3.13, -2.04, 37.68], [-6.13, 1.77, 37.73], [-6.41, -3.31, 37.63], [-3.34, -7.03, 37.68], [-4.18, -4.66, 37.67], [-8.77, -4.01, 37.65], [-8.13, 0.59, 36.47], [-3.43, 0.36, 36.47], [-9.23, -1.9, 36.21], [-6.03, -5.52, 36.22], [-1.89, -1.59, 35.5], [-5.79, 0.48, 35.5], [-2.86, -3.68, 35.59], [-8.7, -5.7, 35.59], [-6.66, -1.62, 35.59], [-0.83, 0.42, 35.61], [-3.74, -5.78, 35.43], [-7.64, -3.69, 35.42], [-4.19, -1.35, 34.8], [-7.36, 2.3, 34.8], [-5.28, -3.75, 34.54], [-10.06, -3.63, 34.55], [-1.59, -2.68, 33.43], [-4.73, 0.87, 33.42], [-7.14, -0.02, 33.43], [-2.29, -0.19, 33.44], [-10.17, -1.14, 33.38], [-7.23, -5.11, 33.38], [-7.95, -2.61, 33.36], [-4.8, -6.17, 33.36], [-4.24, -1.54, 32.23], [-7.27, 2.46, 32.21], [-5.33, -3.93, 31.98], [-9.95, -3.48, 31.97], [-5.8, 0.49, 31.32], [-1.91, -1.58, 31.32], [-6.75, -1.59, 31.27], [-0.83, 0.44, 31.26], [-2.81, -3.69, 31.27], [-4.75, 2.51, 31.25], [-7.6, -3.71, 31.23], [-3.73, -5.79, 31.21], [-8.07, 0.74, 30.57], [-3.45, 0.21, 30.61], [-9.24, -1.7, 30.25], [-6.11, -5.71, 30.32], [-5.43, -0.56, 29.22], [-0.84, -1.2, 29.22], [-3.26, -2.15, 29.15], [-6.14, 1.93, 29.1], [-6.21, -3.22, 29.2], [-3.42, -7.2, 28.99], [-4.0, -4.7, 29.07], [-8.68, -4.11, 29.18], [-8.22, 0.56, 28.04], [-3.33, 0.39, 28.04], [-9.26, -1.85, 27.67], [-6.03, -5.57, 27.74], [-1.91, -1.62, 27.23], [-5.77, 0.55, 27.18], [-2.6, -3.75, 26.53], [-8.25, -5.88, 26.58], [-6.76, -1.53, 27.18], [-1.05, 0.43, 26.51], [-3.78, -5.76, 26.92], [-7.62, -3.69, 27.29], [-4.09, -1.34, 26.38], [-7.37, 2.28, 26.44], [-5.34, -3.67, 26.35], [-9.91, -3.81, 26.3]], "relaxed_positions_A": [[-7.78, -4.31, 7.07], [-5.85, -1.55, 7.06], [-5.84, -1.92, 8.91], [-5.85, -3.69, 8.92], [-7.79, -1.55, 8.94], [-7.78, -4.15, 10.94], [-5.85, -1.57, 10.91], [-5.84, -1.9, 12.85], [-5.84, -3.69, 12.85], [-7.79, -1.59, 12.85], [-7.79, -4.12, 14.79], [-5.84, -1.59, 14.79], [-5.84, -1.9, 16.74], [-5.84, -3.69, 16.74], [-7.79, -1.59, 16.74], [-7.79, -4.12, 18.69], [-5.84, -1.59, 18.69], [-5.85, -1.94, 20.65], [-5.84, -3.73, 20.62], [-7.8, -1.6, 20.7], [-7.85, -4.04, 22.66], [-5.75, -1.86, 22.56], [-5.96, -1.73, 24.5], [-5.77, -3.79, 24.62], [-7.83, -1.58, 24.38], [-7.78, -0.17, 7.07], [-5.85, 2.58, 7.06], [-5.84, 2.21, 8.91], [-5.85, 0.44, 8.92], [-7.79, 2.58, 8.94], [-7.78, -0.01, 10.94], [-5.85, 2.56, 10.91], [-5.84, 2.23, 12.85], [-5.84, 0.44, 12.85], [-7.79, 2.54, 12.85], [-7.79, 0.02, 14.79], [-5.84, 2.54, 14.79], [-5.84, 2.23, 16.74], [-5.84, 0.44, 16.74], [-7.79, 2.54, 16.74], [-7.79, 0.02, 18.69], [-5.84, 2.54, 18.69], [-5.82, 2.24, 20.62], [-5.84, 0.45, 20.72], [-7.77, 2.55, 20.64], [-7.86, 0.11, 22.46], [-5.83, 2.63, 22.57], [-5.78, 1.91, 24.33], [-5.85, 0.22, 24.0], [-7.7, 2.25, 24.63], [-3.89, -4.31, 7.07], [-1.95, -1.55, 7.06], [-1.94, -1.92, 8.91], [-1.95, -3.69, 8.92], [-3.9, -1.55, 8.94], [-3.89, -4.15, 10.94], [-1.95, -1.57, 10.91], [-1.95, -1.9, 12.85], [-1.95, -3.69, 12.85], [-3.9, -1.59, 12.85], [-3.9, -4.12, 14.79], [-1.95, -1.59, 14.79], [-1.95, -1.9, 16.74], [-1.95, -3.69, 16.74], [-3.9, -1.59, 16.74], [-3.9, -4.12, 18.69], [-1.95, -1.59, 18.69], [-1.93, -1.89, 20.65], [-1.95, -3.68, 20.64], [-3.88, -1.59, 20.63], [-3.98, -3.93, 22.6], [-1.91, -1.58, 22.59], [-1.9, -1.77, 24.76], [-2.14, -3.71, 24.71], [-3.86, -1.41, 24.61], [-3.89, -0.17, 7.07], [-5.85, -5.68, 7.06], [-5.84, -6.05, 8.91], [-1.95, 0.44, 8.92], [-7.79, -5.69, 8.94], [-3.89, -0.01, 10.94], [-5.85, -5.71, 10.91], [-5.84, -6.04, 12.85], [-1.95, 0.44, 12.85], [-7.79, -5.72, 12.85], [-3.9, 0.02, 14.79], [-5.84, -5.72, 14.79], [-5.84, -6.04, 16.74], [-1.95, 0.44, 16.74], [-7.79, -5.72, 16.74], [-3.9, 0.02, 18.69], [-5.84, -5.72, 18.69], [-5.83, -6.0, 20.61], [-1.93, 0.47, 20.64], [-7.79, -5.71, 20.67], [-3.77, 0.01, 22.48], [-5.81, -5.77, 22.67], [-5.75, -5.92, 24.53], [-1.65, 0.44, 24.74], [-7.82, -5.92, 24.71], [-7.78, 3.96, 7.07], [-9.74, -1.55, 7.06], [-9.73, -1.92, 8.91], [-9.74, -3.69, 8.92], [-3.9, -5.69, 8.94], [-7.78, 4.12, 10.94], [-9.74, -1.57, 10.91], [-9.74, -1.9, 12.85], [-9.74, -3.69, 12.85], [-3.9, -5.72, 12.85], [-3.9, -8.25, 14.79], [-9.74, -1.59, 14.79], [-9.74, -1.9, 16.74], [-9.74, -3.69, 16.74], [-3.9, -5.72, 16.74], [-3.9, -8.25, 18.69], [-9.74, -1.59, 18.69], [-9.78, -1.88, 20.62], [-9.74, -3.66, 20.68], [-3.91, -5.7, 20.62], [-3.89, -8.2, 22.6], [-9.88, -1.53, 22.59], [-9.74, -1.67, 24.44], [-9.8, -3.54, 24.57], [-3.89, -5.73, 24.76], [-5.44, -0.68, 37.76], [-0.76, -1.21, 37.73], [-3.13, -2.04, 37.7], [-6.13, 1.77, 37.75], [-6.41, -3.31, 37.65], [-3.34, -7.02, 37.7], [-4.18, -4.66, 37.69], [-8.78, -4.01, 37.67], [-8.13, 0.59, 36.49], [-3.44, 0.36, 36.49], [-9.23, -1.9, 36.23], [-6.04, -5.52, 36.24], [-1.9, -1.59, 35.52], [-5.79, 0.48, 35.52], [-2.86, -3.68, 35.61], [-8.7, -5.7, 35.61], [-6.67, -1.62, 35.61], [-0.84, 0.42, 35.63], [-3.74, -5.77, 35.45], [-7.65, -3.69, 35.44], [-4.19, -1.35, 34.82], [-7.36, 2.3, 34.82], [-5.28, -3.75, 34.56], [-10.06, -3.62, 34.57], [-1.59, -2.68, 33.45], [-4.73, 0.88, 33.44], [-7.15, -0.02, 33.45], [-2.29, -0.18, 33.46], [-10.17, -1.14, 33.4], [-7.23, -5.11, 33.4], [-7.95, -2.61, 33.38], [-4.8, -6.17, 33.38], [-4.25, -1.54, 32.25], [-7.27, 2.46, 32.23], [-5.33, -3.93, 32.0], [-9.96, -3.48, 31.99], [-5.81, 0.49, 31.34], [-1.91, -1.58, 31.34], [-6.74, -1.59, 31.3], [-0.85, 0.45, 31.29], [-2.78, -3.7, 31.28], [-4.75, 2.51, 31.27], [-7.63, -3.7, 31.23], [-3.74, -5.78, 31.22], [-8.07, 0.76, 30.56], [-3.46, 0.23, 30.63], [-9.22, -1.72, 30.23], [-6.12, -5.7, 30.31], [-5.44, -0.55, 29.22], [-0.9, -1.16, 29.21], [-3.28, -2.16, 29.17], [-6.12, 1.92, 29.1], [-6.25, -3.2, 29.17], [-3.46, -7.19, 28.98], [-3.99, -4.68, 29.03], [-8.68, -4.15, 29.15], [-8.25, 0.58, 28.02], [-3.33, 0.39, 28.03], [-9.28, -1.8, 27.62], [-6.06, -5.6, 27.68], [-1.94, -1.63, 27.2], [-5.77, 0.54, 27.16], [-2.61, -3.75, 26.52], [-8.28, -5.88, 26.58], [-6.81, -1.5, 27.14], [-1.06, 0.4, 26.52], [-3.83, -5.76, 26.85], [-7.63, -3.67, 27.23], [-4.1, -1.28, 26.35], [-7.39, 2.26, 26.44], [-5.3, -3.66, 26.38], [-9.98, -3.81, 26.35]], "largest_force_eV_per_A": 0.061}, "notes_on_the_results": {"warnings": ["The Fermi level has reached r²SCAN's own conduction band, whose carriers hold it back, so the barriers are less sure. The edges are read just behind the relaxed atoms."]}, "run_times": ["structure search with the learned potential PET-MAD and D3 (197 atoms): 714 s on 16 vCPUs (AMD EPYC).", "r²SCAN+rVV10 potentials and edges of a bulk crystal in our DFT code (5 atoms): 4 s on 16 vCPUs (AMD EPYC).", "HSE06 band edges of a bulk crystal in our DFT code (5 atoms): 10 s on 16 vCPUs (AMD EPYC).", "r²SCAN+rVV10 relaxation of a slab in our DFT code, 7 runs (72 to 197 atoms): 41 to 494 s each on 16 vCPUs (AMD EPYC, Intel Xeon).", "r²SCAN+rVV10 single point of a slab in our DFT code, 7 runs (72 to 197 atoms): 35 to 638 s each on 16 vCPUs (AMD EPYC, Intel Xeon)."]}